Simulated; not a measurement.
{"material": "F-43m InAs(110) on I-42d AgInS₂(101)", "family": "junctions of semiconductors and insulators", "design": {"substrate": "AgInS2", "film": "InAs", "fit": 1}, "method": "One abrupt interface between two stoichiometric slabs in vacuum, at 0 K, with the film strained to the substrate. Indices are on the axes of each space group's standard setting. Each crystal was relaxed beforehand in r²SCAN+rVV10 in VASP. The learned potential PET-MAD ranked its faces and endings, and with D3 chose the arrangement, and but for magnetic metals and some other magnets set the film's thinning and inner displacements and each slab's far face, which DFT holds as they are. r²SCAN+rVV10 in our DFT code (PAW, 480 eV, dipole correction) relaxed up to 6 Å on each side of the interface, and the same atoms of each slab alone, for up to three pairs of endings. The values are those of the pair with the highest work of separation less the cost of its two cuts, which is the potential's less what the bare slabs gain in DFT. Band edges are those of the unstrained bulk crystals in HSE06, plus any spin–orbit shift from r²SCAN in VASP, lined up by the atoms' potentials in each slab's middle, and followed to the interface along any field there.", "check_against_measurements": {"summary": "The valence offsets were compared with published measurements on 103 pairs, whatever face was measured, and the conduction offsets on 40, many of them derived from measured gaps. They were 0.91 and 0.93 eV off (root mean square). Half of the valence offsets were within 0.38 eV, but 19 missed by over 1 eV, and the worst by 3.9 eV. Sorted afterwards, those with a face that is said to be made neutral by a partly filled plane, or with a warning of a field, did no better than predicting no change, and those with a gap of over 6 eV were about 1.2 eV off. The work and the dipole are unchecked. About a fifth of the library was added after this comparison: most of its magnets, ordered alloys and semimetals, every crystal of over 24 atoms, and those with Pr, Nd or a noble gas.", "properties": {"valence offset": {"bar": "missed, with a mean error in a change of 0.92 eV, against a bar of 0.35 and 1.76 for predicting no change", "least_change_taken_as_resolved": "0.95 eV"}, "conduction offset": {"bar": "missed, with a mean error in a change of 0.70 eV, against a bar of 0.35 and 1.42 for predicting no change", "least_change_taken_as_resolved": "0.95 eV"}}}, "known_limit": "Our DFT code often warns that a k-mesh, which is shifted off Γ, lacks the crystal's symmetry. For 107 bulk crystals with that warning, the HSE06 gaps were within 0.1 eV of VASP's. Its effect on the slabs is untested.", "warnings": ["Nothing tests how far the two crystals would react in time, or whether this interface could be grown. Other faces, endings or oxygen contents can give very different values."], "caution": "Some of these results are doubtful; see the notes after them.", "substrate": {"formula": "AgInS2", "space_group": "I-42d", "lattice_lengths_A": [5.877, 5.877, 11.228], "face": "(101)", "cells_in_the_ending": 1, "outer_planes_before_relaxing": "S, In at 0.6 Å, S at 1.2 Å, In at 1.9 Å", "on_the_relaxed_bare_face": "each element's outermost atom lies at a depth of 0.0 Å for S, 1.2 Å for In and 3.0 Å for Ag", "hse06_gap_eV": 1.45, "r2scan_rvv10_gap_without_spin_orbit_coupling_eV": 0.78, "spin_orbit_coupling_included": true, "bare_ionisation_energy_eV": 6.42, "bare_electron_affinity_eV": 4.97}, "film": {"formula": "InAs", "space_group": "F-43m", "lattice_lengths_A": [6.088, 6.088, 6.088], "face": "(110)", "cells_in_the_ending": 1, "outer_planes_before_relaxing": "InAs, InAs at 2.2 Å", "on_the_relaxed_bare_face": "each element's outermost atom lies at a depth of 0.0 Å for As and 0.7 Å for In", "note": "The lattice lengths are the unstrained crystal's, and the bare levels the strained film's.", "hse06_gap_eV": 0.29, "r2scan_rvv10_gap_without_spin_orbit_coupling_eV": 0.12, "spin_orbit_coupling_included": true, "bare_ionisation_energy_eV": 5.08, "bare_electron_affinity_eV": 4.79}, "fit": "3 cells of InAs(110) on 2 of AgInS₂(101), with [001] along [010], in 74.5 Å² and 146 atoms; the film is strained by −1.9% and −3.5% in the plane and +2.4% along its normal", "values": {"valence_offset_eV": 0.7, "conduction_offset_eV": -0.46, "work_of_separation_J_per_m2": 0.69, "shortest_distance_across_A": 2.28, "interface_dipole_eV": -0.64, "alignment": "straddling (type I), with the lower conduction edge in InAs and the higher valence edge in InAs"}, "standard_errors": {}, "definitions": {"valence_offset_eV": "The film's valence edge less the substrate's.", "conduction_offset_eV": "The film's conduction edge less the substrate's.", "work_of_separation_J_per_m2": "The energy to part the interface into two relaxed slabs, with the film still strained.", "shortest_distance_across_A": "The shortest distance between an atom of the substrate and one of the film.", "interface_dipole_eV": "How far joining raises the film's levels against the substrate's, from where a common vacuum level puts them."}, "search": ["the learned potential PET-MAD, with D3's dispersion, relaxed 32 placings of 2 pairs of endings, and has a work of separation of 0.65 J/m² for this one", "AgInS₂ ends, before relaxing and in one cell of its face, in S, In at 0.6 Å, S at 1.2 Å, In at 1.9 Å", "InAs ends, before relaxing and in one cell of its face, in InAs, InAs at 2.2 Å"], "other_endings": ["in the same DFT with AgInS₂ ending in Ag, S at 0.7 Å, Ag at 1.3 Å, S at 2.0 Å, which ranks 0.18 J/m² behind: valence offset +0.95 eV, conduction offset −0.21 eV, dipole −0.23 eV and work of separation 0.51 J/m², with a bare ionisation energy of 6.26 eV for AgInS₂ and As–Ag nearest across (its joined cell's furthest atom, of Ag, moved 1.24 Å; less sure, for a rearranged joined cell)"], "bonding": "shortest distance across 2.28 Å (As–S, the film's atom first); contacts within 1.17 times their covalent radii and 0.7 Å of both atoms' shortest: As–S 1.3 per nm² at 2.28 Å, In–S 2.7 per nm² at 2.59–2.72 Å, As–In 1.3 per nm² at 2.64 Å, In–In 1.3 per nm² at 2.78 Å", "structure": {"cell_A": [[5.877, 0.0, 0.0], [0.0, 12.673, 0.0], [0.0, 0.0, 64.0]], "symbols": "Ag S Ag S In S In S Ag S Ag S In S In S Ag S Ag S In S In S Ag S Ag S In S In S Ag S Ag S In S In S Ag S Ag S In S In S Ag S Ag S In S In S Ag S Ag S In S In S Ag S Ag S In S In S Ag S Ag S In S In S In As In As In As In As In As In As In As In As In As In As In As In As In As In As In As In As In As In As In As In As In As In As In As In As In As In As In As In As In As In As In As In As In As", "substrate_atoms": 80, "positions_from_the_learned_potential_A": [[3.04, 5.9, 8.09], [1.86, 1.02, 7.47], [0.29, 2.36, 8.83], [1.33, 4.72, 9.21], [2.85, 0.43, 9.61], [4.29, 2.31, 10.42], [2.94, 4.29, 11.06], [4.43, 6.17, 11.63], [5.88, 1.77, 12.34], [1.53, 3.7, 12.99], [5.88, 5.62, 13.64], [4.41, 1.24, 14.35], [2.94, 3.13, 14.95], [4.35, 5.06, 15.6], [5.88, 0.65, 16.25], [1.47, 2.54, 16.85], [5.88, 4.5, 17.55], [4.47, 0.09, 18.2], [2.94, 2.01, 18.85], [4.41, 3.96, 19.56], [2.94, 5.86, 20.15], [1.41, 1.45, 20.8], [5.88, 3.37, 21.45], [1.47, 5.27, 22.05], [2.94, 0.89, 22.76], [4.47, 2.81, 23.41], [2.94, 4.74, 24.06], [1.47, 0.35, 24.76], [5.88, 2.25, 25.36], [1.41, 4.17, 26.01], [5.88, 6.1, 26.66], [4.37, 1.7, 27.21], [2.98, 3.69, 27.94], [4.47, 5.63, 28.67], [0.22, 1.33, 29.05], [1.57, 3.2, 30.0], [5.83, 4.91, 30.59], [4.36, 0.76, 30.85], [2.73, 2.18, 32.05], [4.12, 4.43, 32.41], [0.11, 12.24, 8.09], [4.8, 7.36, 7.47], [3.23, 8.7, 8.83], [4.27, 11.06, 9.21], [5.79, 6.77, 9.61], [1.35, 8.65, 10.42], [0.0, 10.63, 11.06], [1.49, 12.51, 11.63], [2.94, 8.11, 12.34], [4.47, 10.03, 12.99], [2.94, 11.96, 13.64], [1.47, 7.57, 14.35], [5.88, 9.47, 14.95], [1.41, 11.4, 15.6], [2.94, 6.98, 16.25], [4.41, 8.88, 16.85], [2.94, 10.83, 17.55], [1.53, 6.42, 18.2], [5.88, 8.35, 18.85], [1.47, 10.3, 19.56], [5.88, 12.2, 20.15], [4.35, 7.78, 20.8], [2.94, 9.71, 21.45], [4.41, 11.61, 22.05], [5.88, 7.22, 22.76], [1.53, 9.15, 23.41], [5.88, 11.07, 24.06], [4.41, 6.69, 24.76], [2.94, 8.59, 25.36], [4.35, 10.51, 26.01], [2.94, 12.43, 26.66], [1.58, 7.88, 27.33], [0.12, 9.85, 27.82], [1.48, 11.86, 28.56], [2.8, 7.39, 29.61], [4.37, 9.42, 29.77], [3.06, 11.46, 30.43], [1.28, 6.81, 31.58], [5.77, 8.97, 31.69], [1.85, 10.4, 32.31], [0.44, 2.28, 55.78], [5.01, 4.39, 56.53], [3.84, 4.39, 54.14], [2.32, 2.28, 54.0], [0.86, 2.27, 51.81], [5.22, 4.38, 51.87], [3.82, 4.38, 49.65], [2.31, 2.27, 49.65], [0.89, 6.49, 47.44], [5.25, 4.38, 47.44], [3.82, 4.38, 45.24], [2.31, 6.49, 45.24], [0.89, 2.27, 43.04], [5.25, 4.38, 43.04], [3.82, 4.38, 40.83], [2.31, 2.27, 40.83], [0.89, 2.3, 38.65], [5.23, 4.39, 38.61], [3.85, 4.3, 36.37], [2.28, 2.26, 36.44], [0.96, 1.87, 34.19], [5.47, 4.21, 34.23], [0.44, 6.5, 55.78], [5.01, 8.61, 56.53], [3.84, 8.61, 54.14], [2.32, 6.5, 54.0], [0.86, 6.5, 51.81], [5.22, 8.61, 51.87], [3.82, 8.6, 49.65], [2.31, 6.49, 49.65], [0.89, 10.72, 47.44], [5.25, 8.6, 47.44], [3.82, 8.6, 45.24], [2.31, 10.72, 45.24], [0.89, 6.49, 43.04], [5.25, 8.6, 43.04], [3.82, 8.6, 40.83], [2.31, 6.49, 40.83], [0.9, 6.48, 38.6], [5.24, 8.58, 38.59], [3.71, 8.62, 36.44], [2.34, 6.43, 36.36], [0.79, 6.56, 34.25], [5.14, 8.64, 34.21], [0.44, 10.72, 55.78], [5.01, 0.16, 56.53], [3.84, 0.16, 54.14], [2.32, 10.72, 54.0], [0.86, 10.72, 51.81], [5.22, 0.16, 51.87], [3.82, 0.16, 49.65], [2.31, 10.72, 49.65], [0.89, 2.27, 47.44], [5.25, 0.16, 47.44], [3.82, 0.16, 45.24], [2.31, 2.27, 45.24], [0.89, 10.72, 43.04], [5.25, 0.16, 43.04], [3.82, 0.16, 40.83], [2.31, 10.72, 40.83], [0.87, 10.7, 38.66], [5.29, 0.17, 38.7], [3.94, 0.24, 36.5], [2.35, 10.81, 36.53], [0.66, 10.87, 34.57], [4.92, 0.13, 34.12]], "relaxed_positions_A": [[3.04, 5.9, 8.09], [1.86, 1.02, 7.47], [0.29, 2.36, 8.83], [1.33, 4.72, 9.21], [2.85, 0.43, 9.61], [4.29, 2.31, 10.42], [2.94, 4.29, 11.06], [4.43, 6.17, 11.63], [5.88, 1.77, 12.34], [1.53, 3.7, 12.99], [5.88, 5.62, 13.64], [4.41, 1.24, 14.35], [2.94, 3.13, 14.95], [4.35, 5.06, 15.6], [5.88, 0.65, 16.25], [1.47, 2.54, 16.85], [5.88, 4.5, 17.55], [4.47, 0.09, 18.2], [2.94, 2.01, 18.85], [4.41, 3.96, 19.56], [2.94, 5.86, 20.15], [1.41, 1.45, 20.8], [5.88, 3.37, 21.45], [1.47, 5.27, 22.05], [2.94, 0.89, 22.76], [4.47, 2.81, 23.41], [2.94, 4.74, 24.06], [1.47, 0.35, 24.76], [5.88, 2.25, 25.36], [1.41, 4.17, 26.01], [5.88, 6.1, 26.66], [4.38, 1.69, 27.22], [2.98, 3.68, 27.95], [4.47, 5.62, 28.67], [0.24, 1.33, 29.06], [1.57, 3.2, 30.02], [5.81, 4.91, 30.61], [4.37, 0.75, 30.85], [2.74, 2.17, 32.05], [4.11, 4.43, 32.44], [0.11, 12.24, 8.09], [4.8, 7.36, 7.47], [3.23, 8.7, 8.83], [4.27, 11.06, 9.21], [5.79, 6.77, 9.61], [1.35, 8.65, 10.42], [0.0, 10.63, 11.06], [1.49, 12.51, 11.63], [2.94, 8.11, 12.34], [4.47, 10.03, 12.99], [2.94, 11.96, 13.64], [1.47, 7.57, 14.35], [5.88, 9.47, 14.95], [1.41, 11.4, 15.6], [2.94, 6.98, 16.25], [4.41, 8.88, 16.85], [2.94, 10.83, 17.55], [1.53, 6.42, 18.2], [5.88, 8.35, 18.85], [1.47, 10.3, 19.56], [5.88, 12.2, 20.15], [4.35, 7.78, 20.8], [2.94, 9.71, 21.45], [4.41, 11.61, 22.05], [5.88, 7.22, 22.76], [1.53, 9.15, 23.41], [5.88, 11.07, 24.06], [4.41, 6.69, 24.76], [2.94, 8.59, 25.36], [4.35, 10.51, 26.01], [2.94, 12.43, 26.66], [1.58, 7.89, 27.33], [0.11, 9.85, 27.83], [1.48, 11.85, 28.56], [2.8, 7.38, 29.59], [4.37, 9.41, 29.77], [3.05, 11.45, 30.43], [1.28, 6.8, 31.57], [5.78, 8.95, 31.68], [1.86, 10.37, 32.32], [0.44, 2.27, 55.8], [5.01, 4.39, 56.54], [3.84, 4.39, 54.15], [2.32, 2.27, 54.02], [0.86, 2.27, 51.82], [5.22, 4.38, 51.89], [3.83, 4.38, 49.66], [2.31, 2.27, 49.66], [0.89, 6.49, 47.46], [5.25, 4.38, 47.46], [3.83, 4.38, 45.25], [2.31, 6.49, 45.25], [0.89, 2.27, 43.05], [5.25, 4.38, 43.05], [3.83, 4.38, 40.85], [2.31, 2.27, 40.85], [0.9, 2.29, 38.66], [5.23, 4.38, 38.62], [3.86, 4.31, 36.37], [2.27, 2.25, 36.44], [0.96, 1.86, 34.16], [5.49, 4.22, 34.24], [0.44, 6.5, 55.8], [5.01, 8.61, 56.54], [3.84, 8.61, 54.15], [2.32, 6.5, 54.02], [0.86, 6.49, 51.82], [5.22, 8.61, 51.89], [3.83, 8.6, 49.66], [2.31, 6.49, 49.66], [0.89, 10.71, 47.46], [5.25, 8.6, 47.46], [3.83, 8.6, 45.25], [2.31, 10.72, 45.25], [0.89, 6.49, 43.05], [5.25, 8.6, 43.05], [3.83, 8.6, 40.85], [2.31, 6.49, 40.85], [0.9, 6.47, 38.61], [5.24, 8.58, 38.61], [3.7, 8.63, 36.46], [2.34, 6.43, 36.36], [0.8, 6.58, 34.24], [5.11, 8.64, 34.21], [0.44, 10.72, 55.8], [5.01, 0.16, 56.54], [3.84, 0.16, 54.15], [2.32, 10.72, 54.02], [0.86, 10.72, 51.82], [5.22, 0.16, 51.89], [3.83, 0.15, 49.66], [2.31, 10.72, 49.66], [0.89, 2.27, 47.46], [5.25, 0.15, 47.46], [3.83, 0.15, 45.25], [2.31, 2.27, 45.25], [0.89, 10.71, 43.05], [5.25, 0.15, 43.05], [3.83, 0.15, 40.85], [2.31, 10.72, 40.85], [0.87, 10.7, 38.67], [5.29, 0.17, 38.71], [3.95, 0.25, 36.48], [2.35, 10.82, 36.53], [0.66, 10.85, 34.56], [4.91, 0.13, 34.09]], "largest_force_eV_per_A": 0.019}, "notes_on_the_results": {"warnings": ["r²SCAN all but closes InAs's gap, so its edges are less sure."]}, "run_times": ["structure search with the learned potential PET-MAD and D3 (146 atoms): 208 s on 16 vCPUs (AMD EPYC).", "r²SCAN+rVV10 potentials and edges of a bulk crystal in our DFT code, 2 runs (2 to 8 atoms): 4 to 7 s each on 16 vCPUs (AMD EPYC).", "HSE06 band edges of a bulk crystal in our DFT code, 2 runs (2 to 8 atoms): 6 to 20 s each on 16 vCPUs (AMD EPYC).", "r²SCAN+rVV10 relaxation of a slab in our DFT code, 5 runs (66 to 146 atoms): 47 to 591 s each on 16 vCPUs (AMD EPYC, Intel Xeon).", "r²SCAN+rVV10 single point of a slab in our DFT code, 5 runs (66 to 146 atoms): 38 to 274 s each on 16 vCPUs (AMD EPYC, Intel Xeon)."]}